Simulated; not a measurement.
{"formula": "Zr6MnAg", "space_group": "I4/mmm", "property": "altermagnetism and spin splitting", "method": {"name": "r²SCAN", "program": "dft", "known_error": "Its classing of a given order agreed with a second analysis for all 137 antiferromagnets in our tests, so it is as sure as the calculated order and structure."}, "notes": ["In the calculated order, spins are opposed in all of the Mn–Mn pairs at 4.76 Å and in none at 6.73 Å. The real crystal's pattern can be another.", "The remaining notes are on the crystal's structure and ground state.", "r²SCAN can give a metal moments that are too large, or that the real one lacks, and can choose the wrong order."], "caution": "The crystal's structure or ground state is in some doubt; see the notes after the results.", "structure": {"cell": {"a": 4.756, "c": 15.013}, "sites": [["Zr", "4e", 0, 0, 0.2468], ["Zr", "8g", 0, 0.5, 0.1147], ["Mn", "2a", 0, 0, 0], ["Ag", "2b", 0, 0, 0.5]], "relaxed_in": "r²SCAN", "starting_structure": "a guess, made by putting other elements into a known structure and scaling its cell"}, "values": {"is_altermagnet": false, "largest_spin_moment_within_a_sphere_μB": 3.5}, "ground_state": {"method": "r²SCAN", "program": "dft", "energy_above_hull_meV_per_atom": 106, "magnetic_order": "antiferromagnetic"}, "notes_on_the_results": {"notes": ["It isn't an altermagnet, since a translation takes one spin's atoms to the other's, which makes the two spins' bands the same at every k-point. None of the orders that were searched is one.", "The remaining notes are on the crystal's structure and ground state.", "Against the structure on which the magnetic orders were first compared, the lowest one's relaxation strains the crystal by up to 1.3%."]}}